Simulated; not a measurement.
{"series": "Thermal ALD from Ni(acac)2 and Si2H6", "what_changes": "the film or its face", "about": "These values are gathered from the members' own records, and the series may have further members that aren't given here. A pair of members is compared in the methods that have both. The methods disagree on it if two put it in opposite orders, each by more than any stated margin, and it's otherwise too close to tell if one is within that margin. Signs are counted likewise. A percentage is null where the mean size is within the margin. Agreement between methods doesn't show that they're right.", "quantities": [{"quantity": "the lowest temperature at which one dose of the precursor by itself leaves a C atom a nm² in broken ligands, in K", "methods_and_checks": ["Our own mean-field simulations of thermal ALD on one face of the film, every 25 °C from 50 to 650 °C, with rate constants from plane-wave DFT: rev-vdW-DF2's structures and vibrations, and each functional's single points. Doses are 10 Pa of the precursor for 2 s and 100 Pa of each co-reactant for 10 s. optB88-vdW is close kin to rev-vdW-DF2, and RPBE has no dispersion, which can give a molecule a false barrier to landing. The model has only the film's own surface and buries free carbon only where a quantity says so, so it can miss the decomposition that ends a real window. It assumes that by-products never return, so that an uphill cycle can run, that a dose of Si or B limits itself, and that just one layer of a compound film can react in a cycle, and mixes freely. It also assumes that H and a co-reactant's own species don't crowd the precursor's, though in DFT's layers they do. Many windows rest on that, so a note gives rev-vdW-DF2's value with shared crowding where it differs. Each cycle has its own list of steps, whose choice can change a carbon-bearing precursor's growth hundreds of times, and decide whether there is any. A full layer can jam, since a step's products need their whole size in it, which can give a false lack of growth. Growth can be very sensitive to those sizes: making one residue 7% smaller cut one cycle's a hundredfold, and giving fragments that differ only in H their own sizes, in place of one, moved some onsets by over 200 K, in several functionals alike. Growth counts as the film's where it's near its composition, the precursor doesn't go on depositing with its residues, and no one foreign solid stays favoured, with over one atom a nm² of its foreign elements on the face, through all the doses (in unlimited growth, the precursor's) of the last cycle, or of most of the last ones where they swing. One usually is after some dose, so a real film may be impure. Growth doesn't count as self-limited where a longer dose of the precursor, or of a co-reactant with Al or Zn, was found to raise the deposit steeply, to several layers. All four functionals put every checked deposition from a halide, a carbonyl or RuO4 too far uphill, by about half of its enthalpy's mean size, so a lack of growth, or etching, may be false even where they agree. This model missed our pass mark against published processes (70% of each outcome right, and temperatures within 50 K, better than guessing their median and 75% in order). So did an earlier version, whose cases guided its changes. It ran at its own doses, on flat faces, and is fitted to no case, but wasn't built blind to any. Growth counted, self-limited or not, at any temperature that the paper tried, unless one foreign solid stayed favoured. The figures are rev-vdW-DF2's. Its new cases are too few for a pass. Of 6 processes that grew the metal, it grew it in 3, but all of those are just old cases with one more dose. In 6 that grew an oxide or a nitride, it grew no metal, but nothing else either. For 7 precursors, its temperatures of decomposition were a mean 219 K from the published ones (42% of the absolute temperature; +162 K with its sign), or 120 K (23%; +40 K) if their carbon can become graphite, against 85 K for guessing their median. Many of the published ones are only upper bounds, and one is disputed. On the old cases, which are no test of the changes, it grew the metal in 19 of the 24 that did (RPBE in 4, and rev-vdW-DF2 in 2 if every adsorbate crowds every other), and wrongly in 3 of the 11 that didn't. It was off by 78 K (16%; +58 K) in 18 lowest reported temperatures of growth, against 47 K for guessing, and by 267 K (50%; +255 K) in 8 of decomposition, or 126 K (24%; +37 K) with graphite, against 86 K. Temperatures outside 50 to 650 °C count as those ends, and without graphite 9 of the 15 precursors didn't decompose below 650 °C. Most of the processes that grew the metal burn the ligands of Ru, Rh or Ir, and none confirms the model's growth from a chloride, or of a silicide or an aluminide. The model also missed our pass mark on published processes for Co, Cu, Ni, Pt, W and four nitrides, with no silicide or aluminide among them. They were listed beforehand, but the model was then changed after runs on closely related cycles, and a few weren't calculated. In rev-vdW-DF2 it grew the metal in 13 of 15 that did (7 if every adsorbate crowds every other, and 4 in RPBE), though two of those were only a Cu precursor's own decomposition. The count stayed at 13 until more of nitrogen's steps were added, which made it 14, but that came after these results had been seen, so the gain is no test. It grew the metal in just 2 of 12 more that had been set aside as poorer tests. It grew a conducting nitride in 2 of 10 that did, and only from 450 °C. Of 28 that gave an oxide, another nitride or nothing, it wrongly grew the conductor in 11 (4 with that crowding), and nothing in 14. With O₂ or O₃ as the only co-reactant, all 12 processes of Co, Cu, Ni and W really gave oxides, but it gave the metal in 7. It was off by a mean 122 K (23% of the absolute temperature; +89 K with its sign) in 11 lowest reported temperatures of growth, most of all on the nitrides, against 79 K for guessing their median. In 11 temperatures of decomposition, many only bounds and none on Cu or Ni, it was off by 264 K (51%; +264 K), or 135 K (26%; +84 K) with graphite, against 66 K. Those figures count as 650 °C the 2 that didn't grow below that, and the 7 that didn't decompose (1 with graphite)."], "members": [{"member": "Ni(111)", "note": "None up to 923 K in RPBE. Perhaps lower in rev-vdW-DF2, r²SCAN+rVV10 and optB88-vdW. With no Hubbard U, rev-vdW-DF2 forms NiO from its elements with a static energy of -1.50 eV, 40% less in size than r²SCAN+rVV10's -2.51, so it may miss an oxide. The precursor's carbon has no sink in the model's main runs, so any that stays shuts the face, and limits the growth by assumption. A lack of deposition by the precursor alone, or a window's upper end, is therefore no sign that it's stable. In the other limit, if its carbon can also become graphite with no barrier, which may be too easy, the precursor alone first goes on depositing at 225 °C in rev-vdW-DF2. Only bare C atoms and chains become graphite, so any other fragments can jam the face, and delay that by over 100 K.", "rev-vdW-DF2": 323.0, "r²SCAN+rVV10": 323.0, "optB88-vdW": 323.0}, {"member": "NiSi(010)", "note": "Perhaps lower in rev-vdW-DF2, r²SCAN+rVV10, optB88-vdW and RPBE. With shared crowding, 398 K. As the precursor lands, a ligand already lets go of much of its hold on the metal, so its binding includes that, and its first barriers aren't those of the whole molecule. Whether a search finds such a form is partly chance, and can make similar precursors' binding differ by over 2 eV. The precursor's carbon has no sink in the model's main runs, so any that stays shuts the face, and limits the growth by assumption. A lack of deposition by the precursor alone, or a window's upper end, is therefore no sign that it's stable. In the other limit, if its carbon can also become graphite with no barrier, which may be too easy, the precursor alone still stops up to 650 °C in rev-vdW-DF2. Other residues, or fragments that don't reach bare C, can still shut the face, so that is no sign of stability either. Near or below the simulated amounts of O*, DFT's layers rebuild the face or react, so their saturation is unsure, and a real face may go on reacting.", "rev-vdW-DF2": 323.0, "r²SCAN+rVV10": 323.0, "optB88-vdW": 323.0, "RPBE": 323.0}, {"member": "NiSi(111)", "note": "None up to 923 K in RPBE. Perhaps lower in rev-vdW-DF2, r²SCAN+rVV10 and optB88-vdW. Any metal from the precursor by itself grows at this compound face's rates, though it would soon cover the face, so such growth may be false. The precursor's carbon has no sink in the model's main runs, so any that stays shuts the face, and limits the growth by assumption. A lack of deposition by the precursor alone, or a window's upper end, is therefore no sign that it's stable. In the other limit, if its carbon can also become graphite with no barrier, which may be too easy, the precursor alone still stops up to 650 °C in rev-vdW-DF2. Other residues, or fragments that don't reach bare C, can still shut the face, so that is no sign of stability either. Near or below the simulated amounts of O*, DFT's layers rebuild the face or react, so their saturation is unsure, and a real face may go on reacting.", "rev-vdW-DF2": 323.0, "r²SCAN+rVV10": 323.0, "optB88-vdW": 323.0}, {"member": "NiSi₂(111)", "note": "None up to 923 K in RPBE. Perhaps lower in rev-vdW-DF2, r²SCAN+rVV10 and optB88-vdW. The precursor's carbon has no sink in the model's main runs, so any that stays shuts the face, and limits the growth by assumption. A lack of deposition by the precursor alone, or a window's upper end, is therefore no sign that it's stable. In the other limit, if its carbon can also become graphite with no barrier, which may be too easy, the precursor alone still stops up to 650 °C in rev-vdW-DF2. Other residues, or fragments that don't reach bare C, can still shut the face, so that is no sign of stability either. Near or below the simulated amounts of O*, DFT's layers rebuild the face or react, so their saturation is unsure, and a real face may go on reacting.", "rev-vdW-DF2": 323.0, "r²SCAN+rVV10": 323.0, "optB88-vdW": 323.0}], "agreement": {"margin": 25.0, "all methods but RPBE": {"on_each_member's_sign": {"agree": 4, "disagree": 0}, "on_each_pair's_order": {"agree": 0, "disagree": 0, "too_close_to_tell": 6}}, "all methods": {"on_each_member's_sign": {"agree": 4, "disagree": 0}, "on_each_pair's_order": {"agree": 0, "disagree": 0, "too_close_to_tell": 6}}, "r²SCAN+rVV10 against rev-vdW-DF2": {"on_each_member's_sign": {"agree": 4, "disagree": 0}, "on_each_pair's_order": {"agree": 0, "disagree": 0, "too_close_to_tell": 6}, "mean_difference": 0.0, "mean_absolute_difference_as_percent_of_the_mean_size": 0.0, "mean_absolute_difference_in_changes_between_members_as_percent_of_their_mean_size": null}, "optB88-vdW against rev-vdW-DF2": {"on_each_member's_sign": {"agree": 4, "disagree": 0}, "on_each_pair's_order": {"agree": 0, "disagree": 0, "too_close_to_tell": 6}, "mean_difference": 0.0, "mean_absolute_difference_as_percent_of_the_mean_size": 0.0, "mean_absolute_difference_in_changes_between_members_as_percent_of_their_mean_size": null}}}, {"quantity": "the width of the film's window of self-limited growth up to 400 °C, in K (25 for each temperature in it)", "methods_and_checks": ["Our own mean-field simulations of thermal ALD on one face of the film, every 25 °C from 50 to 650 °C, with rate constants from plane-wave DFT: rev-vdW-DF2's structures and vibrations, and each functional's single points. Doses are 10 Pa of the precursor for 2 s and 100 Pa of each co-reactant for 10 s. optB88-vdW is close kin to rev-vdW-DF2, and RPBE has no dispersion, which can give a molecule a false barrier to landing. The model has only the film's own surface and buries free carbon only where a quantity says so, so it can miss the decomposition that ends a real window. It assumes that by-products never return, so that an uphill cycle can run, that a dose of Si or B limits itself, and that just one layer of a compound film can react in a cycle, and mixes freely. It also assumes that H and a co-reactant's own species don't crowd the precursor's, though in DFT's layers they do. Many windows rest on that, so a note gives rev-vdW-DF2's value with shared crowding where it differs. Each cycle has its own list of steps, whose choice can change a carbon-bearing precursor's growth hundreds of times, and decide whether there is any. A full layer can jam, since a step's products need their whole size in it, which can give a false lack of growth. Growth can be very sensitive to those sizes: making one residue 7% smaller cut one cycle's a hundredfold, and giving fragments that differ only in H their own sizes, in place of one, moved some onsets by over 200 K, in several functionals alike. Growth counts as the film's where it's near its composition, the precursor doesn't go on depositing with its residues, and no one foreign solid stays favoured, with over one atom a nm² of its foreign elements on the face, through all the doses (in unlimited growth, the precursor's) of the last cycle, or of most of the last ones where they swing. One usually is after some dose, so a real film may be impure. Growth doesn't count as self-limited where a longer dose of the precursor, or of a co-reactant with Al or Zn, was found to raise the deposit steeply, to several layers. All four functionals put every checked deposition from a halide, a carbonyl or RuO4 too far uphill, by about half of its enthalpy's mean size, so a lack of growth, or etching, may be false even where they agree. This model missed our pass mark against published processes (70% of each outcome right, and temperatures within 50 K, better than guessing their median and 75% in order). So did an earlier version, whose cases guided its changes. It ran at its own doses, on flat faces, and is fitted to no case, but wasn't built blind to any. Growth counted, self-limited or not, at any temperature that the paper tried, unless one foreign solid stayed favoured. The figures are rev-vdW-DF2's. Its new cases are too few for a pass. Of 6 processes that grew the metal, it grew it in 3, but all of those are just old cases with one more dose. In 6 that grew an oxide or a nitride, it grew no metal, but nothing else either. For 7 precursors, its temperatures of decomposition were a mean 219 K from the published ones (42% of the absolute temperature; +162 K with its sign), or 120 K (23%; +40 K) if their carbon can become graphite, against 85 K for guessing their median. Many of the published ones are only upper bounds, and one is disputed. On the old cases, which are no test of the changes, it grew the metal in 19 of the 24 that did (RPBE in 4, and rev-vdW-DF2 in 2 if every adsorbate crowds every other), and wrongly in 3 of the 11 that didn't. It was off by 78 K (16%; +58 K) in 18 lowest reported temperatures of growth, against 47 K for guessing, and by 267 K (50%; +255 K) in 8 of decomposition, or 126 K (24%; +37 K) with graphite, against 86 K. Temperatures outside 50 to 650 °C count as those ends, and without graphite 9 of the 15 precursors didn't decompose below 650 °C. Most of the processes that grew the metal burn the ligands of Ru, Rh or Ir, and none confirms the model's growth from a chloride, or of a silicide or an aluminide. The model also missed our pass mark on published processes for Co, Cu, Ni, Pt, W and four nitrides, with no silicide or aluminide among them. They were listed beforehand, but the model was then changed after runs on closely related cycles, and a few weren't calculated. In rev-vdW-DF2 it grew the metal in 13 of 15 that did (7 if every adsorbate crowds every other, and 4 in RPBE), though two of those were only a Cu precursor's own decomposition. The count stayed at 13 until more of nitrogen's steps were added, which made it 14, but that came after these results had been seen, so the gain is no test. It grew the metal in just 2 of 12 more that had been set aside as poorer tests. It grew a conducting nitride in 2 of 10 that did, and only from 450 °C. Of 28 that gave an oxide, another nitride or nothing, it wrongly grew the conductor in 11 (4 with that crowding), and nothing in 14. With O₂ or O₃ as the only co-reactant, all 12 processes of Co, Cu, Ni and W really gave oxides, but it gave the metal in 7. It was off by a mean 122 K (23% of the absolute temperature; +89 K with its sign) in 11 lowest reported temperatures of growth, most of all on the nitrides, against 79 K for guessing their median. In 11 temperatures of decomposition, many only bounds and none on Cu or Ni, it was off by 264 K (51%; +264 K), or 135 K (26%; +84 K) with graphite, against 66 K. Those figures count as 650 °C the 2 that didn't grow below that, and the 7 that didn't decompose (1 with graphite)."], "members": [{"member": "Ni(111)", "note": "With no Hubbard U, rev-vdW-DF2 forms NiO from its elements with a static energy of -1.50 eV, 40% less in size than r²SCAN+rVV10's -2.51, so it may miss an oxide. The precursor's carbon has no sink in the model's main runs, so any that stays shuts the face, and limits the growth by assumption. A lack of deposition by the precursor alone, or a window's upper end, is therefore no sign that it's stable. In the other limit, if its carbon can also become graphite with no barrier, which may be too easy, the precursor alone first goes on depositing at 225 °C in rev-vdW-DF2. Only bare C atoms and chains become graphite, so any other fragments can jam the face, and delay that by over 100 K.", "rev-vdW-DF2": 0.0, "r²SCAN+rVV10": 0.0, "optB88-vdW": 0.0, "RPBE": 0.0}, {"member": "NiSi(010)", "note": "As the precursor lands, a ligand already lets go of much of its hold on the metal, so its binding includes that, and its first barriers aren't those of the whole molecule. Whether a search finds such a form is partly chance, and can make similar precursors' binding differ by over 2 eV. The precursor's carbon has no sink in the model's main runs, so any that stays shuts the face, and limits the growth by assumption. A lack of deposition by the precursor alone, or a window's upper end, is therefore no sign that it's stable. In the other limit, if its carbon can also become graphite with no barrier, which may be too easy, the precursor alone still stops up to 650 °C in rev-vdW-DF2. Other residues, or fragments that don't reach bare C, can still shut the face, so that is no sign of stability either. Near or below the simulated amounts of O*, DFT's layers rebuild the face or react, so their saturation is unsure, and a real face may go on reacting.", "rev-vdW-DF2": 0.0, "r²SCAN+rVV10": 0.0, "optB88-vdW": 0.0, "RPBE": 0.0}, {"member": "NiSi(111)", "note": "Any metal from the precursor by itself grows at this compound face's rates, though it would soon cover the face, so such growth may be false. The precursor's carbon has no sink in the model's main runs, so any that stays shuts the face, and limits the growth by assumption. A lack of deposition by the precursor alone, or a window's upper end, is therefore no sign that it's stable. In the other limit, if its carbon can also become graphite with no barrier, which may be too easy, the precursor alone still stops up to 650 °C in rev-vdW-DF2. Other residues, or fragments that don't reach bare C, can still shut the face, so that is no sign of stability either. Near or below the simulated amounts of O*, DFT's layers rebuild the face or react, so their saturation is unsure, and a real face may go on reacting.", "rev-vdW-DF2": 0.0, "r²SCAN+rVV10": 0.0, "optB88-vdW": 0.0, "RPBE": 0.0}, {"member": "NiSi₂(111)", "note": "The precursor's carbon has no sink in the model's main runs, so any that stays shuts the face, and limits the growth by assumption. A lack of deposition by the precursor alone, or a window's upper end, is therefore no sign that it's stable. In the other limit, if its carbon can also become graphite with no barrier, which may be too easy, the precursor alone still stops up to 650 °C in rev-vdW-DF2. Other residues, or fragments that don't reach bare C, can still shut the face, so that is no sign of stability either. Near or below the simulated amounts of O*, DFT's layers rebuild the face or react, so their saturation is unsure, and a real face may go on reacting.", "rev-vdW-DF2": 0.0, "r²SCAN+rVV10": 0.0, "optB88-vdW": 0.0, "RPBE": 0.0}], "agreement": {"margin": 25.0, "all methods but RPBE": {"on_each_member's_sign": {"agree": 0, "disagree": 0, "too_close_to_tell": 4}, "on_each_pair's_order": {"agree": 0, "disagree": 0, "too_close_to_tell": 6}}, "all methods": {"on_each_member's_sign": {"agree": 0, "disagree": 0, "too_close_to_tell": 4}, "on_each_pair's_order": {"agree": 0, "disagree": 0, "too_close_to_tell": 6}}, "r²SCAN+rVV10 against rev-vdW-DF2": {"on_each_member's_sign": {"agree": 0, "disagree": 0, "too_close_to_tell": 4}, "on_each_pair's_order": {"agree": 0, "disagree": 0, "too_close_to_tell": 6}, "mean_difference": 0.0, "mean_absolute_difference_as_percent_of_the_mean_size": null, "mean_absolute_difference_in_changes_between_members_as_percent_of_their_mean_size": null}, "optB88-vdW against rev-vdW-DF2": {"on_each_member's_sign": {"agree": 0, "disagree": 0, "too_close_to_tell": 4}, "on_each_pair's_order": {"agree": 0, "disagree": 0, "too_close_to_tell": 6}, "mean_difference": 0.0, "mean_absolute_difference_as_percent_of_the_mean_size": null, "mean_absolute_difference_in_changes_between_members_as_percent_of_their_mean_size": null}, "RPBE against rev-vdW-DF2": {"on_each_member's_sign": {"agree": 0, "disagree": 0, "too_close_to_tell": 4}, "on_each_pair's_order": {"agree": 0, "disagree": 0, "too_close_to_tell": 6}, "mean_difference": 0.0, "mean_absolute_difference_as_percent_of_the_mean_size": null, "mean_absolute_difference_in_changes_between_members_as_percent_of_their_mean_size": null}}}]}